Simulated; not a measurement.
{"title": "Ordered monolayers of R–NH₂ (R = octadecyl) on bare CoSi₂(111), ending in a Si–Co–Si trilayer", "method": "Plane-wave PAW DFT in VASP 6.6.1, at 0 K with no vibrations. rev-vdW-DF2 relaxed the structures, and r²SCAN+rVV10, optB88-vdW and BEEF-vdW are single points on those. The three vdW-DFs use VASP's recommended PAW datasets at 500 eV, and r²SCAN+rVV10 harder ones at 600 eV. The single points have real-space projectors, a dipole correction and on a metal a finer mesh of k-points than the relaxations. Smearing is Gaussian, of 0.15 eV on a metal and otherwise 0.03, and energies are extrapolated to none. At each density, rigid molecules with extended chains were packed from random starts, the learned potential PET-MAD-S with D3 relaxed and varied the best of those, and DFT relaxed the lowest few. The free molecule is the lowest of up to four conformers, with its chain extended. Where a layer seemed to lie too high it had a further start, which was built from a like layer with another tail or on a like face, or came from a longer search on the potential.", "known_errors": "This kind of calculation missed our marks against measured monolayers, each of which was compared at its measured density, or else at the one with the lowest energy per molecule. For 33 layers the change of work function was off by 0.5 to 0.6 eV (69 to 87%, by the functional), mostly too negative, which is about as poor as guessing one value. Only 8 of those were measured from a clean face, and there rev-vdW-DF2 was off by 0.4 eV (56%). The tilts of 22 were off by 23° (109%), mostly too large. The thicknesses of 13 were off by 18%, and the densities of 18 by 19%, both mostly too small. The energies are unchecked. A second, harder search of 55 random layers found a packing over 0.1 eV lower for 3 of them, by up to 0.3 eV (16%). It moved their changes of work function, which depend strongly on the packing, by about 0.14 eV (12%) on average, and by up to 1.6 eV. Finer k-points moved 16 layers' energies by at most 0.02 eV (0.3% on average). The layer is a perfect crystal with at most three molecules in its cell, on a flat face. So small a cell can space the heads unevenly, which overstates a layer's crowding. A real layer has disordered chains, domains and pinholes, and may rebuild the face, as thiolates do on Cu, Ag and Au by binding adatoms. The search started from the stated form of the head, with acidic protons free to move, so another form may be lower. No barrier to forming the layer, or to its falling apart, was calculated. The energies leave out the entropy that a gas loses on binding, and any solvent, so they don't by themselves say which density forms. ", "face": {"name": "bare CoSi₂(111), ending in a Si–Co–Si trilayer", "made": "The slab was cut from the bulk crystal, with 3 Si–Co–Si trilayers. The lowest is held at the bulk's places. It keeps the lattice constants of r²SCAN+rVV10, and was relaxed again in each layer's own cell."}, "molecule": {"formula": "C₁₈H₃₉N", "smiles": "NCCCCCCCCCCCCCCCCCC", "R": "octadecyl"}, "equation": "R–NH₂ → RNH₂*", "notation": "* marks what is on the face, and a negative energy is downhill from the clean face and the gas. A tilt is from the face's normal, and the thickness runs from the clean face's highest atom to each molecule's highest, both other than H, and is averaged over the cell's molecules. The change of work function is that of the vacuum level over the face, against that under the slab.", "layers": [{"molecules_per_nm²": 5.47, "area_per_molecule_Å²": 18.3, "molecules_in_the_cell": 2, "k_points": "7×7", "energy_per_area_in_rev-vdW-DF2_eV_per_nm²": -6.4, "work_function_of_the_clean_slab_eV": {"rev-vdW-DF2": 5.3, "r²SCAN+rVV10": 5.33, "optB88-vdW": 5.31, "BEEF-vdW": 5.36}, "thickness_Å": 20.8, "gauche_bonds_within_the_cell's_tails": 0, "each_molecule's_bonds_to_the_face_Å": ["N–Si 1.98", "none"], "packings_relaxed_with_the_potential": 80, "DFT's_other_packings_above_it_eV_per_molecule": [0.26, 0.28, 0.47], "notes_on_the_results": {"doubts": ["Not every molecule has a bond to the face, going by distances."]}}, {"molecules_per_nm²": 4.1, "area_per_molecule_Å²": 24.4, "molecules_in_the_cell": 2, "k_points": "6×6", "energy_per_area_in_rev-vdW-DF2_eV_per_nm²": -8.8, "work_function_of_the_clean_slab_eV": {"rev-vdW-DF2": 5.32, "r²SCAN+rVV10": 5.34, "optB88-vdW": 5.32, "BEEF-vdW": 5.37}, "thickness_Å": 18.7, "gauche_bonds_within_the_cell's_tails": 0, "each_molecule's_bonds_to_the_face_Å": ["none", "N–Si 1.95"], "packings_relaxed_with_the_potential": 80, "DFT's_other_packings_above_it_eV_per_molecule": [0.01, 0.04], "notes_on_the_results": {"doubts": ["Not every molecule has a bond to the face, going by distances."]}}, {"molecules_per_nm²": 3.28, "area_per_molecule_Å²": 30.5, "molecules_in_the_cell": 2, "k_points": "5×7", "energy_per_area_in_rev-vdW-DF2_eV_per_nm²": -7.5, "work_function_of_the_clean_slab_eV": {"rev-vdW-DF2": 5.32, "r²SCAN+rVV10": 5.34, "BEEF-vdW": 5.37}, "thickness_Å": 15.2, "gauche_bonds_within_the_cell's_tails": 0, "each_molecule's_bonds_to_the_face_Å": ["N–Si 2.05", "N–Si 2.05"], "packings_relaxed_with_the_potential": 80, "DFT's_other_packings_above_it_eV_per_molecule": [0.02, 0.04], "notes_on_the_results": {"doubts": ["optB88-vdW gave no energy, since one of its runs didn't converge or stopped."]}}], "between_the_densities": {"molecules_per_nm²_with_the_lowest_energy_per_molecule": {"rev-vdW-DF2": 3.28, "r²SCAN+rVV10": 3.28, "BEEF-vdW": 3.28}, "one_density_is_within_0.05_eV_of_the_lowest_in_every_method": true, "energy_of_each_added_molecule_eV": {"from 3.28 to 4.10 per nm²": {"rev-vdW-DF2": -1.6, "r²SCAN+rVV10": -1.7, "BEEF-vdW": -0.9}}, "note": "An added molecule's energy is a small difference between two layers, which magnifies their errors several times."}, "structure_of_one_layer": {"molecules_per_nm²": 3.28, "cell_Å": [[-9.382, 3.25, 0.0], [0.0, -6.5, 0.0], [0.0, 0.0, 54.0]], "atoms_Å": ["Si -1.88 -3.25 1.00 held", "Co 0.00 -4.33 1.77 held", "Si -3.75 -2.17 2.53 held", "Si -5.62 -1.09 4.05", "Co -7.49 -2.16 4.88", "Si -7.50 -0.01 5.72", "Si -3.73 -2.16 7.20", "Co -5.61 -3.25 7.97", "Si -5.62 -1.08 8.70", "Si -3.75 0.00 1.00 held", "Co -1.88 -1.08 1.77 held", "Si -5.63 1.08 2.53 held", "Si -7.50 2.16 4.05", "Co -9.37 1.06 4.87", "Si -9.38 3.25 5.64", "Si -5.63 1.07 7.22", "Co -7.52 -0.03 8.06", "Si -7.49 2.16 8.71", "Si -7.51 0.00 1.00 held", "Co -5.63 -1.08 1.77 held", "Si 0.00 -2.17 2.53 held", "Si -1.86 -1.10 4.05", "Co -3.74 -2.17 4.88", "Si -3.76 0.01 5.70", "Si -9.38 1.06 7.19", "Co -1.87 -3.28 8.00", "Si -1.87 -1.11 8.70", "Si 0.00 0.00 1.00 held", "Co -7.51 2.17 1.77 held", "Si -1.88 -5.42 2.53 held", "Si -3.76 -4.34 4.07", "Co -5.63 1.08 4.89", "Si -5.62 -3.25 5.68", "Si -1.85 -5.44 7.21", "Co -3.74 0.01 8.02", "Si -3.74 -4.33 8.73", "Si -5.63 -3.25 1.00 held", "Co -3.75 -4.33 1.77 held", "Si -7.51 -2.17 2.53 held", "Si -9.37 -1.10 4.06", "Co -1.88 -5.42 4.87", "Si -1.87 -3.26 5.69", "Si -7.50 -2.18 7.20", "Co -9.36 3.21 7.92", "Si -9.40 -1.11 8.72", "N -9.53 -1.75 10.66", "C -8.25 -1.75 11.42", "C -8.06 -0.40 12.09", "C -6.71 -0.26 12.79", "C -6.62 1.05 13.57", "C -5.30 1.26 14.30", "C -5.28 2.55 15.12", "C -3.93 2.84 15.78", "C -3.92 4.14 16.59", "C -2.58 4.43 17.25", "C -2.57 5.72 18.07", "C -1.23 6.01 18.74", "C -1.21 7.30 19.56", "C 0.13 7.57 20.24", "C 0.16 8.86 21.06", "C 1.50 9.12 21.73", "C 1.55 10.40 22.55", "C 2.92 10.66 23.18", "C 2.98 11.96 23.99", "H -9.86 -2.71 10.47", "H -10.26 -1.22 11.15", "H -7.44 -1.96 10.70", "H -8.26 -2.57 12.17", "H -8.16 0.38 11.32", "H -8.88 -0.24 12.83", "H -5.91 -0.32 12.03", "H -6.55 -1.11 13.48", "H -7.45 1.09 14.30", "H -6.80 1.90 12.87", "H -4.46 1.27 13.57", "H -5.10 0.40 14.97", "H -6.07 2.51 15.89", "H -5.55 3.41 14.47", "H -3.14 2.88 15.01", "H -3.66 1.99 16.45", "H -4.19 4.98 15.93", "H -4.71 4.10 17.37", "H -2.30 3.58 17.91", "H -1.78 4.48 16.48", "H -2.83 6.57 17.41", "H -3.36 5.68 18.84", "H -0.96 5.16 19.40", "H -0.43 6.05 17.97", "H -2.01 7.26 20.33", "H -1.47 8.15 18.90", "H 0.93 7.61 19.47", "H 0.39 6.72 20.89", "H -0.64 8.83 21.82", "H -0.09 9.72 20.40", "H 1.75 8.26 22.39", "H 2.30 9.14 20.96", "H 0.78 10.36 23.35", "H 1.28 11.26 21.91", "H 3.19 9.81 23.83", "H 3.69 10.69 22.39", "H 2.27 11.94 24.84", "H 2.72 12.83 23.36", "H 3.99 12.14 24.40", "N -4.24 2.08 10.72", "C -4.20 3.35 11.51", "C -2.80 3.65 12.03", "C -2.75 5.00 12.75", "C -1.40 5.29 13.41", "C -1.37 6.61 14.18", "C -0.07 6.83 14.95", "C -0.04 8.15 15.73", "C 1.29 8.41 16.44", "C 1.32 9.71 17.24", "C 2.66 9.98 17.93", "C 2.68 11.28 18.74", "C 4.03 11.55 19.40", "C 4.05 12.85 20.22", "C 5.39 13.12 20.91", "C 5.40 14.41 21.73", "C 6.74 14.69 22.41", "C 6.74 15.98 23.23", "C 8.09 16.29 23.87", "H -3.71 1.32 11.17", "H -5.21 1.75 10.61", "H -4.92 3.29 12.33", "H -4.53 4.15 10.82", "H -2.48 2.85 12.73", "H -2.10 3.67 11.17", "H -3.55 5.05 13.52", "H -2.98 5.79 12.00", "H -0.61 5.29 12.63", "H -1.15 4.46 14.10", "H -2.22 6.63 14.89", "H -1.53 7.45 13.48", "H 0.79 6.81 14.25", "H 0.09 5.99 15.65", "H -0.86 8.15 16.48", "H -0.25 8.99 15.04", "H 1.52 7.56 17.12", "H 2.11 8.42 15.70", "H 1.07 10.56 16.57", "H 0.51 9.69 18.00", "H 2.90 9.13 18.60", "H 3.46 10.01 17.17", "H 2.42 12.12 18.08", "H 1.89 11.24 19.51", "H 4.82 11.59 18.63", "H 4.29 10.70 20.06", "H 3.24 12.82 20.98", "H 3.80 13.70 19.56", "H 6.19 13.15 20.15", "H 5.63 12.26 21.57", "H 5.14 15.26 21.07", "H 4.60 14.36 22.49", "H 7.54 14.75 21.64", "H 7.01 13.84 23.06", "H 6.44 16.83 22.58", "H 5.96 15.91 24.01", "H 8.88 16.38 23.10", "H 8.39 15.48 24.56", "H 8.07 17.23 24.44"]}, "run_times": ["rev-vdW-DF2 relaxation of a molecule in VASP, with the learned potential PET-MAD-S choosing the steps, 2 runs (58 atoms): 467 to 495 s each on 32 vCPUs (AMD EPYC).", "single points of a molecule in VASP, in rev-vdW-DF2, optB88-vdW, BEEF-vdW (58 atoms): 461 s on 32 vCPUs (AMD EPYC).", "single points of a molecule in VASP, in r²SCAN+rVV10 (58 atoms): 605 s on 32 vCPUs (AMD EPYC).", "search over packings with the learned potential PET-MAD-S and D3, 3 runs (143 to 161 atoms): 740 to 929 s each on 32 vCPUs (AMD EPYC, Intel Xeon).", "rev-vdW-DF2 relaxation in VASP, with the learned potential PET-MAD-S choosing the steps, 10 runs (143 to 161 atoms): 3,340 to 12,636 s each on 32 vCPUs (AMD EPYC, Intel Xeon).", "rev-vdW-DF2 relaxation in VASP, with the learned potential PET-MAD-S choosing the steps, 7 runs (27 to 45 atoms): 1,010 to 3,277 s each on 16 vCPUs (AMD EPYC).", "single points in VASP, in rev-vdW-DF2, optB88-vdW, BEEF-vdW, 4 runs (143 to 161 atoms): 3,835 to 6,777 s each on 32 vCPUs (AMD EPYC, Intel Xeon).", "single points in VASP, in r²SCAN+rVV10, 6 runs (27 to 161 atoms): 4,009 to 23,933 s each on 32 vCPUs (AMD EPYC, Intel Xeon).", "single points in VASP, in rev-vdW-DF2, with spin, 3 runs (143 to 161 atoms): 1,202 to 2,186 s each on 32 vCPUs (AMD EPYC, Intel Xeon).", "single points in VASP, in rev-vdW-DF2, optB88-vdW, BEEF-vdW, 4 runs (27 to 45 atoms): 3,692 to 12,377 s each on 16 vCPUs (AMD EPYC, Intel Xeon)."]}